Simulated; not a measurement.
{"reaction": "TaI5 + CH3SH → Ta(CH3S)I4 + HI", "what": "Protolysis in the gas: the CH3S of CH3SH takes the place of I on Ta, and that leaves with its H.", "about": "One reaction of two uncharged molecules in the gas. The first is a precursor for atomic layer or chemical vapour deposition, a fragment of one or the product of its earlier exchanges, and the other a co-reactant, etchant, by-product or radical that it may meet. Such reactions run where doses overlap, and are only analogues of those on a surface. The reaction was listed by rule, so the same pair may react faster in another way, and its molecules may never have been made. Each is taken as a monomer, though some, such as BH3 and many of Al's, dimerise. Formulas show which atoms are joined, and no multiple bonds.", "method": {"program": "PySCF 2.15.1, in Gaussian basis sets with density fitting. Elements beyond Kr have scalar-relativistic core potentials, and lighter ones no relativity.", "search": "The learned potential OrbMol-v2 searched each molecule's shapes, conformers and spins. It sought the path from random guesses with the bonds half made, and by drawing the free molecules together, and followed each saddle down on both sides. Isomers of one complex are taken to interconvert freely.", "structures": "The lowest few forms of each molecule and the lowest path's saddles were relaxed in ωB97X-D3(BJ), in def2-TZVP with def2-SVP on C and H. So were that path's intermediates, and the reactants' complex and the deepest one where the potential binds them by over 34 kJ/mol, in one whole spin. That functional also gave the harmonic vibrations (by finite differences), the dipoles, the Mayer bond orders and the Hirshfeld charges, whose free atoms are spherical, spin-restricted Hartree–Fock ones.", "energies": "Single points on those structures in def2-TZVPD, with no counterpoise correction. ωB97M-V is the main method, and each molecule has the spin that is lowest in it. Open shells are unrestricted, and so is a singlet saddle, pair's complex or molecule with a partly filled d shell, where ωB97X-D3(BJ) finds that lower. Those states were tested for stability only in that functional, from which the others start. The d⁰ molecules of Cr, Ru and Os were tested too, unless a doubt says otherwise, but are taken as open shells only where all four functionals prefer that by 8 kJ/mol or more, since exact exchange favours it. Other singlet molecules are restricted and untested. r²SCAN has no exact exchange, and usually puts barriers too low. Spin–orbit coupling is left out, but for the levels of free O, OH and halogen atoms, which are from separate first-order PBE0 runs in our DFT code.", "CCSD(T)": "On restricted Hartree–Fock orbitals with a frozen core, in def2-TZVPP, plus MP2's change on going to def2-QZVPP. It isn't extrapolated to a complete basis. Transition metals' outer s and p shells, and the d shells of Ga to Br and In to I, are correlated in these valence bases with no counterpoise correction, which overbinds their saddles and complexes (by up to 26 kJ/mol, or 39%, in a few tests in MP2).", "thermal_terms": "Ideal gases at 1 bar, of rigid rotors with unscaled harmonic vibrations, each in one conformer. The entropy of modes under about 100 cm⁻¹ is damped by Grimme's formula. All the methods share these terms.", "rates": "Transition-state theory from the free reactants over each saddle, with Eckart's tunnelling. That is in series with their meeting, as hard spheres 5 Å across, and with the products' parting, by detailed balance with such a meeting (or for a single product, with its falling apart at kT/h). They're forward rates, in the limit of high pressure, with any complex in a steady state. An error of 10 kJ/mol changes one eightfold at 300 °C. The shared entropies' error can be tenfold too, and isn't in the spread."}, "known_errors": ["Against measurements on small molecules, ωB97M-V missed three of our five marks. Its reaction enthalpies are off by 7 kJ/mol on average (8%) in 27 cases with no transition metal, which passed, and by 20 (24%) in 14 with one, which missed. Its 16 rates of abstraction are off threefold on average, which passed. Its 12 other rates are off twentyfold, and their changes between like cases by 106%, which missed. The worst are its only two of transition metals: Ti(NMe2)4 with NH3 is ten million times too slow, for no known reason, and Fe(CO)4 with H2, which changes spin, 20,000 times too fast. Its 20 activation energies are off by 7 kJ/mol (42%), which missed. In that order CCSD(T), which lacks that Ti case, is off by 6%, 16%, elevenfold, eightfold and 21%. Four more cases have no calculated rate. Nearly all the rates are of silanes and germanes, and none is of Mo, W, Ru, Rh or Ir, nor of an exchange between centres, a silylation, an addition to an oxo or a transfer of O.", "In 47 random cases with a rate, most of them small, a separate search from other random starts gave one over ten times higher in 1 (2%), by 300,000 times, and over ten times lower in 2.", "DFT refines only the potential's lowest saddle for a stage, unless that fails. "], "molecules": {"TaI5": {"spin": "singlet", "reacting_bonds": ["Ta–I 2.61 Å, order 1.26"], "charges_e": ["Ta +0.34"], "dipole_D": 0.01, "symmetry_number": 6}, "CH3SH": {"spin": "singlet", "reacting_bonds": ["H–S 1.34 Å, order 0.98"], "dipole_D": 1.59, "symmetry_number": 1}, "Ta(CH3S)I4": {"spin": "singlet", "reacting_bonds": ["Ta–S 2.34 Å, order 1.32"], "charges_e": ["Ta +0.35"], "dipole_D": 1.86, "symmetry_number": 1}, "HI": {"spin": "singlet", "reacting_bonds": ["H–I 1.61 Å, order 0.99"], "dipole_D": 0.51, "symmetry_number": 1}}, "reaction_enthalpy_at_298_K_kJ_mol": {"ωB97M-V": 5.5, "PW6B95-D3(BJ)": 9.7, "PBE0-D3(BJ)": 7.2, "r²SCAN-D4": 3.9, "CCSD(T)": 6.5, "range": "5.8 kJ/mol, of values near zero", "signs": "agree"}, "of_which_zero_point_kJ_mol": -4.6, "reaction_entropy_at_298_K_J_mol_K": -12.0, "ωB97M-V_reaction_free_energy_at_1_bar_kJ_mol": {"100 °C": 9.9, "200 °C": 10.8, "300 °C": 11.7, "400 °C": 12.3}, "paths": [{"whole_spin": "singlet", "tries": 192, "path": "The lowest found. A lower one may exist.", "stages": [{"saddle_between": "the reactants' complex and the products' complex, by descents in DFT", "imaginary_mode_cm-1": "514i", "enthalpy_over_the_free_reactants_at_298_K_kJ_mol": {"ωB97M-V": 21.0, "PW6B95-D3(BJ)": 7.8, "PBE0-D3(BJ)": 4.6, "r²SCAN-D4": 11.6, "range": "16.4 kJ/mol, 146% of their mean size", "signs": "agree"}, "of_which_zero_point_kJ_mol": -4.5, "entropy_at_298_K_J_mol_K": -167.1, "parting": ["Ta–I 3.06 Å, order 0.51", "H–S 1.97 Å, order 0.18"], "forming": ["Ta–S 2.46 Å, order 1.00", "H–I 1.70 Å, order 0.74"], "charge_on_the_first_reactants_atoms_e": 0.02, "structure_Å": "Ta 0.00 0.00 0.00; I -1.78 -1.27 -2.13; I -1.44 2.13 -0.59; I 1.68 0.36 -2.01; I -1.84 -0.97 1.64; I 1.54 1.00 1.82; C 1.94 -2.85 -1.07; H 2.14 -3.92 -0.89; H 1.63 -2.71 -2.11; H 2.84 -2.27 -0.87; S 0.61 -2.39 0.06; H -0.86 -2.38 -1.25"}], "lowest_complexes_found": [{"what": "the reactants' complex", "enthalpy_over_the_free_reactants_at_298_K_kJ_mol": {"ωB97M-V": -71.5, "PW6B95-D3(BJ)": -77.4, "PBE0-D3(BJ)": -75.1, "r²SCAN-D4": -61.8, "range": "15.6 kJ/mol, 22% of their mean size", "signs": "agree"}, "entropy_at_298_K_J_mol_K": -162.4, "parting": ["Ta–I 2.68 Å, order 1.16", "H–S 1.34 Å, order 0.94"], "forming": ["Ta–S 2.70 Å, order 0.53", "H–I 3.07 Å, order 0.00"], "charge_on_the_first_reactants_atoms_e": -0.22}]}], "rates": {"°C": [100, 200, 300, 400], "log10_rate_constant_cm3_per_molecule_and_s": {"ωB97M-V": [-18.1, -17.3, -16.8, -16.4], "PW6B95-D3(BJ)": [-16.3, -15.9, -15.7, -15.4], "PBE0-D3(BJ)": [-15.9, -15.6, -15.4, -15.2], "r²SCAN-D4": [-16.7, -16.3, -16.0, -15.7], "range": [2.2, 1.7, 1.4, 1.2]}, "ωB97M-V_log10_chance_per_collision": [-8.6, -7.9, -7.4, -7.1], "ωB97M-V_limited_at_300_°C_by": "a saddle", "ωB97M-V_tunnelling_factor_at_the_highest_saddle": [1.2, 1.1, 1.1, 1.1]}, "run_times": ["search over shapes, conformers and spins, with the learned potential OrbMol-v2, 4 runs (2 to 10 atoms): 7 to 34 s each on 4 vCPUs (AMD EPYC, Intel Xeon).", "ωB97X-D3(BJ) relaxations and vibrations, and single points in four functionals, in PySCF (6 atoms): 1,069 s on 8 vCPUs (AMD EPYC).", "ωB97X-D3(BJ) relaxations and vibrations, and single points in four functionals, in PySCF, 2 runs (2 to 6 atoms): 11 to 39 s each on 4 vCPUs (AMD EPYC).", "ωB97X-D3(BJ) relaxations and vibrations, and single points in four functionals, in PySCF (10 atoms): 2,566 s on 16 vCPUs (Intel Xeon).", "search for a reaction's path, with the learned potential OrbMol-v2, 2 runs (12 atoms): 306 to 386 s each on 16 vCPUs (AMD EPYC).", "ωB97X-D3(BJ) saddle search and vibrations, and single points in four functionals, in PySCF (12 atoms): 6,928 s on 16 vCPUs (AMD EPYC).", "ωB97X-D3(BJ) relaxation of a complex, its vibrations, and single points in four functionals, in PySCF (12 atoms): 2,761 s on 16 vCPUs (Intel Xeon).", "CCSD(T) in a triple-zeta basis, and MP2 in that and a quadruple-zeta one, in PySCF, 2 runs (6 to 10 atoms): 3,998 to 9,797 s each on 32 vCPUs (AMD EPYC).", "CCSD(T) in a triple-zeta basis, and MP2 in that and a quadruple-zeta one, in PySCF, 2 runs (2 to 6 atoms): 5 to 28 s each on 4 vCPUs (AMD EPYC)."]}